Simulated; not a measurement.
{"series": "Interstitial He at the dislocations of Nb", "what_changes": "the dislocation", "about": "These values are gathered from the members' own records, and the series may have further members that aren't given here. A pair of members is compared in the methods that have both. The methods disagree on it if two put it in opposite orders, each by more than any stated margin, and it's otherwise too close to tell if one is within that margin. Signs are counted likewise. A percentage is null where the mean size is within the margin. Agreement between methods doesn't show that they're right.", "quantities": [{"quantity": "the binding energy at the best place found, in eV (positive for attraction)", "methods_and_checks": ["Plane-wave PAW DFT, on periodic arrays of dislocations 1 to 4 nm apart. PBEsol relaxed the structures, or RPBE those of Fe, Co and Ni, and the other methods are single points. This kind of calculation narrowly missed its check against measurements. r²SCAN gave 9 of 13 bindings within a factor of 1.5 (median error 18%), while H in Al, N in Fe, O in Ta and Ag in Al were 36 to 70% too weak. Differences between like cases had 13 of 16 signs right, but a median error of 53%, where 50% was allowed. That covers only the hosts Al, Fe, Ni, Cu, Ag, Ta and W."], "members": [{"member": "1/2⟨111⟩ edge dislocation", "PBEsol": 0.54, "r²SCAN": 0.5, "RPBE": 0.6}, {"member": "1/2⟨111⟩ screw dislocation", "note": "Its record lists doubts.", "PBEsol": -0.01, "r²SCAN": 0.0, "RPBE": 0.01}, {"member": "1/2⟨111⟩ 71° mixed dislocation", "PBEsol": 0.5, "r²SCAN": 0.48, "RPBE": 0.59}], "agreement": {"margin": 0.03, "all methods": {"on_each_member's_sign": {"agree": 2, "disagree": 0, "too_close_to_tell": 1}, "on_each_pair's_order": {"agree": 2, "disagree": 0, "too_close_to_tell": 1}}, "r²SCAN against PBEsol": {"on_each_member's_sign": {"agree": 2, "disagree": 0, "too_close_to_tell": 1}, "on_each_pair's_order": {"agree": 2, "disagree": 0, "too_close_to_tell": 1}, "mean_difference": -0.0167, "mean_absolute_difference_as_percent_of_the_mean_size": 6.7, "mean_absolute_difference_in_changes_between_members_as_percent_of_their_mean_size": 9.1}, "RPBE against PBEsol": {"on_each_member's_sign": {"agree": 2, "disagree": 0, "too_close_to_tell": 1}, "on_each_pair's_order": {"agree": 2, "disagree": 0, "too_close_to_tell": 1}, "mean_difference": 0.0567, "mean_absolute_difference_as_percent_of_the_mean_size": 16.2, "mean_absolute_difference_in_changes_between_members_as_percent_of_their_mean_size": 12.7}}}]}